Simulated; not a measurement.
{"material": "Im-3m Nb(100) on Fm-3m SrS(100)", "family": "metals on semiconductors and insulators", "design": {"substrate": "SrS", "film": "Nb", "fit": 1}, "method": "One abrupt interface between two stoichiometric slabs in vacuum, at 0 K, with the film strained to the substrate. Indices are on the axes of each space group's standard setting. Each crystal was relaxed beforehand in r²SCAN+rVV10 in VASP. The learned potential PET-MAD ranked its faces and endings, and with D3 chose the arrangement, and but for magnetic metals and some other magnets set the film's thinning and inner displacements and each slab's far face, which DFT holds as they are. r²SCAN+rVV10 in our DFT code (PAW, 480 eV, dipole correction) relaxed up to 6 Å on each side of the interface, and the same atoms of each slab alone, for up to three pairs of endings. The values are those of the pair with the highest work of separation less the cost of its two cuts, which is the potential's less what the bare slabs gain in DFT. Band edges are those of the unstrained bulk crystals in HSE06, plus any spin–orbit shift from r²SCAN in VASP, lined up by the atoms' potentials in each slab's middle, and followed to the interface along any field there.", "check_against_measurements": {"summary": "The barriers were compared with published measurements on 249 pairs, whatever face was measured and with a pair's two barriers related by its measured gap, and were 0.45 eV off for electrons and 0.53 for holes (root mean square), with the largest misses on wide gaps. Their differences between two substrates under one metal beat predicting none, though for electrons only narrowly without the gaps of over 5 eV, but those between two metals on one substrate didn't: they were 0.44 eV off against 0.38, though 70% of those measured at 0.2 eV or more had the right sign. The works were compared with those of 62 pairs, mostly from liquid drops on ceramics or glass and then raised by 28% (the median by which the solid metals' calculated surface energies exceed their liquids' measured surface tensions), and were 0.76 J/m² too high on average, most of all on nitrides, SiC and diamond, and their differences were worse than predicting none (1.04 against 0.54 J/m²). The dipole is unchecked. Where two metals' barriers were calculated to differ by 0.65 eV or more, the measured difference was typically a third of that, so a ranking of metals is the calculation's, and may not hold in real contacts. The 25 electron barriers that were calculated at 0.6 eV or less, with 1.5 eV or more for holes, were 0.5 eV too low on average. About a fifth of the library was added after this comparison: most of its magnets, ordered alloys and semimetals, every crystal of over 24 atoms, and those with Pr, Nd or a noble gas. Eleven electron barriers with those metals, seven of them Cr's, were then 0.77 eV off, or 0.43 without Cr on BN, which was 2.2 eV too low. Three more were stopped unfinished.", "properties": {"electron barrier": {"bar": "missed, with an error in a change of substrate of 0.63 eV, against a bar of 0.40 and 1.31 for predicting no change", "least_change_taken_as_resolved": "0.65 eV"}, "hole barrier": {"bar": "missed, with an error in a change of substrate of 0.80 eV, against a bar of 0.40 and 1.71 for predicting no change", "least_change_taken_as_resolved": "0.8 eV"}}, "failed": {"a barrier's change between two metals on one substrate": "an error of 0.44 eV, against a bar of 0.40 and 0.38 for predicting no change", "work of separation": "an error in a change of 1.04 J/m², against a bar of 0.45 and 0.54 for predicting no change"}}, "known_limit": "Against measurements of liquid metals on crystals with a gap, this method's works of separation did worse than predicting no change. They are those of ideal, clean faces, and can be many times the measured ones, above all on diamond, SiC and nitrides. Our DFT code often warns that a k-mesh, which is shifted off Γ, lacks the crystal's symmetry. For 107 bulk crystals with that warning, the HSE06 gaps were within 0.1 eV of VASP's. Its effect on the slabs is untested.", "warnings": ["Nothing tests how far the two crystals would react in time, or whether this interface could be grown. Other faces, endings or oxygen contents can give very different values."], "substrate": {"formula": "SrS", "space_group": "Fm-3m", "lattice_lengths_A": [6.025, 6.025, 6.025], "face": "(100)", "cells_in_the_ending": 1, "outer_planes_before_relaxing": "SrS, SrS at 3.0 Å", "on_the_relaxed_bare_face": "each element's outermost atom lies at a depth of 0.0 Å for S and 0.0 Å for Sr", "hse06_gap_eV": 3.42, "r2scan_rvv10_gap_without_spin_orbit_coupling_eV": 2.86, "spin_orbit_coupling_included": true, "bare_ionisation_energy_eV": 5.1, "bare_electron_affinity_eV": 1.68}, "film": {"formula": "Nb", "space_group": "Im-3m", "lattice_lengths_A": [3.294, 3.294, 3.294], "face": "(100)", "cells_in_the_ending": 1, "outer_planes_before_relaxing": "Nb, Nb at 1.6 Å", "note": "The lattice lengths are the unstrained crystal's, and the bare levels the strained film's.", "bare_work_function_eV": 3.59}, "fit": "8 cells of Nb(100) on 5 of SrS(100), with [011] along [01-3], in 90.7 Å² and 116 atoms; the film is strained by +2.2% and +2.2% in the plane and −2.4% along its normal", "values": {"electron_barrier_eV": 0.3, "hole_barrier_eV": 3.11, "work_of_separation_J_per_m2": 1.13, "shortest_distance_across_A": 2.64, "interface_dipole_eV": 1.6}, "standard_errors": {}, "definitions": {"electron_barrier_eV": "The substrate's conduction edge less the Fermi level.", "hole_barrier_eV": "The Fermi level less the substrate's valence edge.", "work_of_separation_J_per_m2": "The energy to part the interface into two relaxed slabs, with the film still strained.", "shortest_distance_across_A": "The shortest distance between an atom of the substrate and one of the film.", "interface_dipole_eV": "How far joining raises the film's levels against the substrate's, from where a common vacuum level puts them."}, "search": ["the learned potential PET-MAD, with D3's dispersion, relaxed 32 placings, and has a work of separation of 1.28 J/m² for this one", "SrS ends, before relaxing and in one cell of its face, in SrS, SrS at 3.0 Å"], "other_endings": [], "bonding": "shortest distance across 2.64 Å (Nb–S, the film's atom first); contacts within 1.17 times their covalent radii and 0.7 Å of both atoms' shortest: Nb–S 9.9 per nm² at 2.64–3.04 Å, Nb–Sr 9.9 per nm² at 3.05–3.33 Å", "structure": {"cell_A": [[4.26, 8.521, 0.0], [-8.521, 4.26, 0.0], [0.0, 0.0, 40.32]], "symbols": "Sr S Sr S Sr S Sr S Sr S Sr S Sr S Sr S Sr S Sr S Sr S Sr S Sr S Sr S Sr S Sr S Sr S Sr S Sr S Sr S Sr S Sr S Sr S Sr S Sr S Sr S Sr S Sr S Sr S Sr S Nb Nb Nb Nb Nb Nb Nb Nb Nb Nb Nb Nb Nb Nb Nb Nb Nb Nb Nb Nb Nb Nb Nb Nb Nb Nb Nb Nb Nb Nb Nb Nb Nb Nb Nb Nb Nb Nb Nb Nb Nb Nb Nb Nb Nb Nb Nb Nb Nb Nb Nb Nb Nb Nb Nb Nb", "substrate_atoms": 60, "positions_from_the_learned_potential_A": [[-2.13, 6.39, 6.7], [-4.26, 8.52, 6.65], [-4.26, 4.26, 9.64], [-2.13, 6.39, 9.66], [-2.13, 6.39, 12.66], [-4.26, 4.26, 12.66], [-4.26, 4.26, 15.67], [-2.13, 6.39, 15.67], [-2.13, 6.39, 18.62], [-4.28, 4.26, 18.68], [-4.22, 4.35, 21.61], [-2.13, 6.38, 21.59], [-2.13, 10.65, 6.7], [-8.52, 4.26, 6.65], [-4.26, 8.52, 9.64], [-2.13, 10.65, 9.66], [-2.13, 10.65, 12.66], [-4.26, 8.52, 12.66], [-4.26, 8.52, 15.67], [-2.13, 10.65, 15.67], [-2.11, 10.64, 18.68], [-4.26, 8.54, 18.68], [-4.17, 8.48, 21.61], [-2.0, 10.6, 21.88], [-6.39, 6.39, 6.7], [0.0, 4.26, 6.65], [-8.52, 4.26, 9.64], [-6.39, 6.39, 9.66], [-6.39, 6.39, 12.66], [0.0, 0.0, 12.66], [0.0, 0.0, 15.67], [-6.39, 6.39, 15.67], [-6.39, 6.4, 18.68], [4.26, 8.52, 18.77], [-4.26, 12.77, 21.71], [-6.35, 6.52, 21.87], [2.13, 6.39, 6.7], [0.0, 8.52, 6.65], [0.0, 4.26, 9.64], [2.13, 6.39, 9.66], [2.13, 6.39, 12.66], [-0.0, 4.26, 12.66], [-0.0, 4.26, 15.67], [2.13, 6.39, 15.67], [2.13, 6.37, 18.68], [-0.0, 4.24, 18.68], [-0.09, 4.29, 21.61], [2.08, 6.25, 21.88], [-2.13, 2.13, 6.7], [-4.26, 4.26, 6.65], [0.0, 8.52, 9.64], [-2.13, 2.13, 9.66], [-2.13, 2.13, 12.66], [-0.0, 8.52, 12.66], [-0.0, 8.52, 15.67], [-2.13, 2.13, 15.67], [-2.14, 2.13, 18.68], [0.01, 8.52, 18.68], [-0.04, 8.42, 21.61], [-2.26, 2.17, 21.86], [-5.32, 5.33, 33.67], [-4.26, 7.46, 32.26], [-6.38, 8.53, 30.62], [-4.25, 7.47, 29.0], [2.13, 4.27, 27.35], [-4.25, 7.55, 25.6], [2.13, 4.26, 24.07], [-3.19, 9.59, 33.67], [-6.39, 3.2, 32.26], [-8.51, 4.27, 30.62], [-6.38, 3.21, 29.0], [0.0, 0.01, 27.56], [-6.32, 3.26, 25.86], [-0.02, 0.01, 24.76], [-4.26, 2.13, 33.67], [-3.19, 4.27, 32.26], [-5.32, 5.34, 30.62], [-3.19, 4.27, 29.0], [-5.29, 5.37, 27.38], [-3.29, 4.28, 25.6], [-5.67, 5.66, 24.27], [-1.06, 3.2, 33.67], [0.01, 5.33, 32.26], [-2.12, 6.4, 30.62], [0.01, 5.34, 29.0], [-2.13, 6.4, 27.31], [-0.02, 5.24, 25.6], [-2.13, 6.39, 24.19], [-2.13, 6.4, 33.67], [-1.06, 8.53, 32.26], [-3.19, 9.6, 30.62], [-1.06, 8.53, 29.0], [-3.16, 9.56, 27.38], [-0.99, 8.51, 25.6], [-2.89, 9.93, 24.28], [1.07, 7.46, 33.67], [-2.12, 1.07, 32.26], [-4.25, 2.14, 30.62], [-2.12, 1.08, 29.0], [-4.26, 2.14, 27.36], [2.04, 9.54, 25.86], [-0.02, 10.65, 24.08], [-8.52, 4.26, 33.67], [-7.45, 6.4, 32.26], [-1.06, 3.21, 30.62], [-7.45, 6.4, 29.0], [-1.1, 3.24, 27.38], [1.0, 2.21, 25.86], [-1.41, 2.86, 24.27], [-6.39, 8.53, 33.67], [-5.32, 10.66, 32.26], [1.07, 7.47, 30.62], [-5.32, 10.66, 29.0], [1.03, 7.43, 27.39], [-5.27, 10.58, 25.86], [1.38, 7.13, 24.28]], "relaxed_positions_A": [[-2.13, 6.39, 6.7], [-4.26, 8.52, 6.65], [-4.26, 4.26, 9.64], [-2.13, 6.39, 9.66], [-2.13, 6.39, 12.66], [-4.26, 4.26, 12.66], [-4.26, 4.26, 15.67], [-2.13, 6.39, 15.67], [-2.13, 6.39, 18.62], [-4.28, 4.27, 18.65], [-4.22, 4.37, 21.61], [-2.13, 6.39, 21.54], [-2.13, 10.65, 6.7], [-8.52, 4.26, 6.65], [-4.26, 8.52, 9.64], [-2.13, 10.65, 9.66], [-2.13, 10.65, 12.66], [-4.26, 8.52, 12.66], [-4.26, 8.52, 15.67], [-2.13, 10.65, 15.67], [-2.11, 10.65, 18.7], [-4.25, 8.54, 18.65], [-4.15, 8.49, 21.61], [-2.0, 10.61, 21.8], [-6.39, 6.39, 6.7], [0.0, 4.26, 6.65], [-8.52, 4.26, 9.64], [-6.39, 6.39, 9.66], [-6.39, 6.39, 12.66], [0.0, 0.0, 12.66], [0.0, 0.0, 15.67], [-6.39, 6.39, 15.67], [-6.39, 6.41, 18.7], [4.26, 8.52, 18.75], [-4.26, 12.78, 21.72], [-6.35, 6.52, 21.79], [2.13, 6.39, 6.7], [0.0, 8.52, 6.65], [0.0, 4.26, 9.64], [2.13, 6.39, 9.66], [2.13, 6.39, 12.66], [0.0, 4.26, 12.66], [0.0, 4.26, 15.67], [2.13, 6.39, 15.67], [2.13, 6.37, 18.7], [-0.01, 4.25, 18.65], [-0.11, 4.3, 21.61], [2.09, 6.26, 21.8], [-2.13, 2.13, 6.7], [-4.26, 4.26, 6.65], [0.0, 8.52, 9.64], [-2.13, 2.13, 9.66], [-2.13, 2.13, 12.66], [0.0, 8.52, 12.66], [0.0, 8.52, 15.67], [-2.13, 2.13, 15.67], [-2.15, 2.13, 18.7], [0.02, 8.51, 18.65], [-0.03, 8.41, 21.61], [-2.26, 2.17, 21.79], [-5.33, 5.32, 33.67], [-4.26, 7.46, 32.26], [-6.39, 8.53, 30.62], [-4.26, 7.46, 29.0], [2.13, 4.26, 27.39], [-4.24, 7.56, 25.63], [2.13, 4.27, 24.07], [-3.2, 9.59, 33.67], [-6.39, 3.2, 32.26], [-8.52, 4.27, 30.62], [-6.39, 3.2, 29.0], [-0.0, 0.01, 27.57], [-6.29, 3.28, 25.87], [-0.01, 0.01, 24.77], [-4.27, 2.13, 33.67], [-3.2, 4.26, 32.26], [-5.33, 5.33, 30.62], [-3.2, 4.27, 29.0], [-5.28, 5.35, 27.41], [-3.3, 4.29, 25.63], [-5.7, 5.75, 24.25], [-1.07, 3.19, 33.67], [-0.0, 5.33, 32.26], [-2.13, 6.4, 30.62], [-0.0, 5.33, 29.0], [-2.13, 6.4, 27.28], [-0.02, 5.23, 25.63], [-2.13, 6.39, 24.18], [-2.14, 6.39, 33.67], [-1.07, 8.52, 32.26], [-3.2, 9.59, 30.62], [-1.07, 8.53, 29.0], [-3.18, 9.54, 27.41], [-0.97, 8.5, 25.63], [-2.78, 9.96, 24.25], [1.06, 7.46, 33.67], [-2.13, 1.07, 32.26], [-4.26, 2.14, 30.62], [-2.13, 1.07, 29.0], [-4.26, 2.14, 27.39], [2.02, 9.52, 25.87], [-0.01, 10.65, 24.07], [-8.53, 4.26, 33.67], [-7.46, 6.39, 32.26], [-1.07, 3.2, 30.62], [-7.46, 6.4, 29.0], [-1.09, 3.25, 27.41], [0.99, 2.24, 25.87], [-1.5, 2.83, 24.25], [-6.4, 8.52, 33.67], [-5.33, 10.65, 32.26], [1.06, 7.46, 30.62], [-5.33, 10.66, 29.0], [1.01, 7.44, 27.41], [-5.25, 10.55, 25.87], [1.43, 7.04, 24.25]], "largest_force_eV_per_A": 0.063}, "run_times": ["structure search with the learned potential PET-MAD and D3 (116 atoms): 105 s on 16 vCPUs (AMD EPYC).", "r²SCAN+rVV10 potentials and edges of a bulk crystal in our DFT code (2 atoms): 4 s on 16 vCPUs (AMD EPYC).", "HSE06 band edges of a bulk crystal in our DFT code (2 atoms): 4 s on 16 vCPUs (AMD EPYC).", "r²SCAN+rVV10 relaxation of a slab in our DFT code, 3 runs (56 to 116 atoms): 32 to 212 s each on 16 vCPUs (AMD EPYC, Intel Xeon).", "r²SCAN+rVV10 single point of a slab in our DFT code, 3 runs (56 to 116 atoms): 20 to 295 s each on 16 vCPUs (AMD EPYC, Intel Xeon)."]}